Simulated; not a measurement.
{"reaction": "Pt(acac)2 + HI → Pt(acac)I + Hacac", "what": "Protolysis in the gas: the I of HI takes the place of acac on Pt, and that leaves with its H.", "abbreviations": {"Hacac": "acetylacetone (enol), C5H8O2", "acac": "acetylacetonate, C5H7O2"}, "about": "One reaction of two uncharged molecules in the gas. The first is a precursor for atomic layer or chemical vapour deposition, a fragment of one or the product of its earlier exchanges, and the other a co-reactant, etchant, by-product or radical that it may meet. Such reactions run where doses overlap, and are only analogues of those on a surface. The reaction was listed by rule, so the same pair may react faster in another way, and its molecules may never have been made. Each is taken as a monomer, though some, such as BH3 and many of Al's, dimerise. Formulas show which atoms are joined, and no multiple bonds.", "method": {"program": "PySCF 2.15.1, in Gaussian basis sets with density fitting. Elements beyond Kr have scalar-relativistic core potentials, and lighter ones no relativity.", "search": "The learned potential OrbMol-v2 searched each molecule's shapes, conformers and spins. It sought the path from random guesses with the bonds half made, and by drawing the free molecules together, and followed each saddle down on both sides. Isomers of one complex are taken to interconvert freely.", "structures": "The lowest few forms of each molecule and the lowest path's saddles were relaxed in ωB97X-D3(BJ), in def2-TZVP with def2-SVP on C and H. So were that path's intermediates, and the reactants' complex and the deepest one where the potential binds them by over 34 kJ/mol, in one whole spin. That functional also gave the harmonic vibrations (by finite differences), the dipoles, the Mayer bond orders and the Hirshfeld charges, whose free atoms are spherical, spin-restricted Hartree–Fock ones.", "energies": "Single points on those structures in def2-TZVPD, with no counterpoise correction. ωB97M-V is the main method, and each molecule has the spin that is lowest in it. Open shells are unrestricted, and so is a singlet saddle, pair's complex or molecule with a partly filled d shell, where ωB97X-D3(BJ) finds that lower. Those states were tested for stability only in that functional, from which the others start. The d⁰ molecules of Cr, Ru and Os were tested too, unless a doubt says otherwise, but are taken as open shells only where all four functionals prefer that by 8 kJ/mol or more, since exact exchange favours it. Other singlet molecules are restricted and untested. r²SCAN has no exact exchange, and usually puts barriers too low. Spin–orbit coupling is left out, but for the levels of free O, OH and halogen atoms, which are from separate first-order PBE0 runs in our DFT code.", "thermal_terms": "Ideal gases at 1 bar, of rigid rotors with unscaled harmonic vibrations, each in one conformer. The entropy of modes under about 100 cm⁻¹ is damped by Grimme's formula. All the methods share these terms.", "rates": "Transition-state theory from the free reactants over each saddle, with Eckart's tunnelling. That is in series with their meeting, as hard spheres 5 Å across, and with the products' parting, by detailed balance with such a meeting (or for a single product, with its falling apart at kT/h). They're forward rates, in the limit of high pressure, with any complex in a steady state. An error of 10 kJ/mol changes one eightfold at 300 °C. The shared entropies' error can be tenfold too, and isn't in the spread."}, "known_errors": ["Against measurements on small molecules, ωB97M-V missed three of our five marks. Its reaction enthalpies are off by 7 kJ/mol on average (8%) in 27 cases with no transition metal, which passed, and by 20 (24%) in 14 with one, which missed. Its 16 rates of abstraction are off threefold on average, which passed. Its 12 other rates are off twentyfold, and their changes between like cases by 106%, which missed. The worst are its only two of transition metals: Ti(NMe2)4 with NH3 is ten million times too slow, for no known reason, and Fe(CO)4 with H2, which changes spin, 20,000 times too fast. Its 20 activation energies are off by 7 kJ/mol (42%), which missed. In that order CCSD(T), which lacks that Ti case, is off by 6%, 16%, elevenfold, eightfold and 21%. Four more cases have no calculated rate. Nearly all the rates are of silanes and germanes, and none is of Mo, W, Ru, Rh or Ir, nor of an exchange between centres, a silylation, an addition to an oxo or a transfer of O.", "In 47 random cases with a rate, most of them small, a separate search from other random starts gave one over ten times higher in 1 (2%), by 300,000 times, and over ten times lower in 2.", "DFT refines only the potential's lowest saddle for a stage, unless that fails. "], "molecules": {"Pt(acac)2": {"spin": "singlet", "reacting_bonds": ["Pt–O 1.99 Å, order 0.60; summed over that group's 2 donor atoms, 1.21"], "charges_e": ["Pt +0.34"], "dipole_D": 0.0, "symmetry_number": 4}, "HI": {"spin": "singlet", "reacting_bonds": ["H–I 1.61 Å, order 0.99"], "dipole_D": 0.51, "symmetry_number": 1}, "Pt(acac)I": {"spin": "singlet", "reacting_bonds": ["Pt–I 2.49 Å, order 1.05"], "charges_e": ["Pt +0.19"], "dipole_D": 4.92, "symmetry_number": 1}, "Hacac": {"spin": "singlet", "reacting_bonds": ["H–O 1.01 Å, order 0.86"], "dipole_D": 3.23, "symmetry_number": 1}}, "reaction_enthalpy_at_298_K_kJ_mol": {"ωB97M-V": 71.0, "PBE0-D3(BJ)": 69.7, "r²SCAN-D4": 95.0, "range": "25.3 kJ/mol, 32% of their mean size", "signs": "agree"}, "of_which_zero_point_kJ_mol": 6.0, "reaction_entropy_at_298_K_J_mol_K": 80.6, "ωB97M-V_reaction_free_energy_at_1_bar_kJ_mol": {"100 °C": 40.8, "200 °C": 32.6, "300 °C": 24.5, "400 °C": 16.5}, "paths": [{"whole_spin": "singlet", "tries": 200, "path": "The lowest found. A lower one may exist.", "stages": [{"saddle_between": "the reactants' complex and the products' complex, by descents in DFT", "imaginary_mode_cm-1": "163i", "enthalpy_over_the_free_reactants_at_298_K_kJ_mol": {"ωB97M-V": 88.9, "PBE0-D3(BJ)": 88.0, "r²SCAN-D4": 92.5, "range": "4.5 kJ/mol, 5% of their mean size", "signs": "agree"}, "of_which_zero_point_kJ_mol": 11.9, "entropy_at_298_K_J_mol_K": -139.3, "parting": ["Pt–O 2.01 Å, order 0.51; summed over that group's 2 donor atoms, 0.71", "H–I 2.29 Å, order 0.23"], "forming": ["Pt–I 3.00 Å, order 0.44", "H–O 1.01 Å, order 0.78"], "charge_on_the_first_reactants_atoms_e": 0.36, "structure_Å": "Pt 0.00 0.00 0.00; C 2.43 0.23 3.88; H 3.18 -0.44 4.31; H 2.80 1.26 3.86; H 1.53 0.20 4.51; C 2.03 -0.19 2.50; O 1.16 0.66 1.90; C 2.49 -1.33 1.91; H 3.25 -1.87 2.48; C 2.04 -2.00 0.71; C 2.73 -3.30 0.39; H 2.38 -3.68 -0.58; H 3.82 -3.16 0.37; H 2.50 -4.03 1.18; O 1.13 -1.65 -0.07; C -2.51 3.35 -0.63; H -3.22 3.13 0.18; H -3.06 3.72 -1.51; H -1.82 4.12 -0.27; C -1.73 2.09 -0.94; O -1.04 1.66 0.05; C -1.80 1.52 -2.21; H -2.44 2.01 -2.94; C -1.10 0.38 -2.65; C -1.25 -0.09 -4.07; H -1.63 -1.12 -4.07; H -0.25 -0.12 -4.55; H -1.92 0.55 -4.66; O -0.32 -0.34 -1.95; I -1.50 -0.73 2.50; H 0.31 0.67 2.45"}], "lowest_complexes_found": [{"what": "the products' complex", "enthalpy_over_the_free_reactants_at_298_K_kJ_mol": {"ωB97M-V": -69.7, "PW6B95-D3(BJ)": -68.5, "PBE0-D3(BJ)": -74.5, "r²SCAN-D4": -64.8, "range": "9.7 kJ/mol, 14% of their mean size", "signs": "agree"}, "entropy_at_298_K_J_mol_K": -124.7, "parting": ["Pt–O 2.04 Å, order 0.44", "H–I 4.23 Å, order 0.00"], "forming": ["Pt–I 2.56 Å, order 0.89", "H–O 0.99 Å, order 0.91"], "charge_on_the_first_reactants_atoms_e": 0.17}]}], "rates": {"°C": [100, 200, 300, 400], "log10_rate_constant_cm3_per_molecule_and_s": {"ωB97M-V": [-26.2, -23.4, -21.6, -20.4], "PBE0-D3(BJ)": [-26.1, -23.3, -21.6, -20.3], "r²SCAN-D4": [-26.7, -23.9, -22.0, -20.6], "range": [0.6, 0.6, 0.4, 0.3]}, "ωB97M-V_log10_chance_per_collision": [-16.5, -13.9, -12.1, -10.8], "ωB97M-V_limited_at_300_°C_by": "a saddle", "ωB97M-V_tunnelling_factor_at_the_highest_saddle": [1.0, 1.0, 1.0, 1.0]}, "doubts": ["Some of these results are doubtful; see the notes after them."], "notes_on_the_results": {"doubts": ["Pt(acac)I didn't converge in PW6B95-D3(BJ).", "The singlet saddle didn't converge in PW6B95-D3(BJ)."]}, "run_times": ["search over shapes, conformers and spins, with the learned potential OrbMol-v2 (29 atoms): 145 s on 16 vCPUs (AMD EPYC).", "ωB97X-D3(BJ) relaxations and vibrations, and single points in four functionals, in PySCF (29 atoms): 3,255 s on 16 vCPUs (AMD EPYC).", "search over shapes, conformers and spins, with the learned potential OrbMol-v2, 3 runs (2 to 16 atoms): 7 to 78 s each on 4 vCPUs (AMD EPYC, Intel Xeon).", "ωB97X-D3(BJ) relaxations and vibrations, and single points in four functionals, in PySCF (2 atoms): 11 s on 4 vCPUs (AMD EPYC).", "ωB97X-D3(BJ) relaxations and vibrations, and single points in four functionals, in PySCF, 2 runs (15 to 16 atoms): 399 to 6,190 s each on 8 vCPUs (AMD EPYC).", "search for a reaction's path, with the learned potential OrbMol-v2, 2 runs (31 atoms): 1,487 to 2,024 s each on 16 vCPUs (AMD EPYC).", "ωB97X-D3(BJ) saddle search and vibrations, and single points in four functionals, in PySCF (31 atoms): 12,849 s on 32 vCPUs (AMD EPYC).", "ωB97X-D3(BJ) relaxation of a complex, its vibrations, and single points in four functionals, in PySCF (31 atoms): 4,989 s on 32 vCPUs (AMD EPYC)."]}